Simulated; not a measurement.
{"subject": "a clean grain boundary", "material": "TaC (rock salt)", "boundary": "Σ3 (110)/(114)[1-10] asymmetric tilt boundary", "method": "Plane-wave PAW DFT in our DFT code, at 0 K, without vibrations or spin–orbit coupling. The cell is a periodic bicrystal of 110 atoms, with two equivalent boundaries about 15 Å apart. r²SCAN relaxed its atoms (to 0.01 eV/Å, from a shaken start in place of the program's test for saddles) and its third vector, with the other two held at r²SCAN's bulk lattice. The boundary's energy is the bicrystal's excess over the perfect crystal, on the same k-points in the plane. The work of separation is the energy to part one boundary into two faces in 2 times its repeat, so it has no plastic work and no larger reconstruction. The faces are as the cut leaves them, and may keep part of the boundary. They may also be rough, or rebuild within that repeat as they relax. r²SCAN relaxed the faces on a coarser mesh, and their energy is on one as fine as the bicrystal's. Wherever its k-points in the plane aren't the bicrystal's, the work counts from a further single point of the bicrystal on them. The values in PBEsol and RPBE are single points on r²SCAN's structures, scaled evenly to each method's own bulk volume. The bicrystal's mesh has 84 k-points, a Gaussian smearing of 0.15 eV is extrapolated to none, and the smooth cutoff's middle is 450 eV in r²SCAN, 450 eV in PBEsol and 450 eV in RPBE. The search for lower electronic states was on for these energies.", "search": "Potentials only proposed the structures. 3,827 trials, many with annealing, varied the grains' slide and the boundary's number of atoms, in repeats of up to 2 coincidence cells, at the crystal's own composition. Most ran on the learned potential NEP89, and the learned potential PET-MAD ranked the best. The first two searches, which were independent, ended on the same energy. r²SCAN relaxed 4 candidates, and this is the lowest that ended soundly, or the simplest within 0.003 J/m² plus 0.7% of it. The cut is the weaker in r²SCAN of the two weakest that the potential found in 727 trials, in the boundary's own repeat and a larger one. It tried flat and wavy cuts, and others from annealing which side each atom goes to, on a fitted count of broken bonds.", "lab_check": "Our energies of conducting compounds' boundaries have no lab check, as we found no usable measurement.", "our_tests": "These are of samples from all our crystals. Of 62 boundaries searched again, about three times as long and from other seeds, 4 fell by 3 to 5% in energy and no other by over 1%. In 30, grains 1.7 times as thick changed the energy by 1.3% on average (at most 6.5%), and the excess volume by 0.03 Å (10% of its mean). Relaxing 13 again, with no symmetry and the program's own tolerances and test for saddles, left 12 within 0.5%, while one grain of the other transformed. On six, VASP's r²SCAN was within 3% of our DFT code's in the work of separation, and in the energy within 4%, or 0.003 J/m² for a twin of 0.02.", "doubts": ["Its work of separation is an upper bound, as a larger repeat or a further search may find a weaker cut.", "Some of these results are doubtful; see the notes after them."], "geometry": {"disorientation_deg": 60, "lower_grain's_directions": {"x": "[1-10]", "y": "[00-1]"}, "r²SCAN_lattice_constants_A": [4.462, 4.462, 4.462], "in_series": ["the misorientation of the (111) twin, on other planes through [1-10], at 35.3° (the plane's inclination to (111))"]}, "boundary_energy_J_m2": {"r²SCAN": 1.518, "PBEsol": 1.508, "RPBE": 1.414}, "work_of_separation_J_m2": {"r²SCAN": 4.59, "PBEsol": 4.99, "RPBE": 3.81}, "agreement": "The methods agree on the sign of the boundary's energy, and span 7% of r²SCAN's value. The methods agree on the sign of the work of separation, and span 26% of r²SCAN's value.", "r²SCAN_plain_faces": {"about": "r²SCAN relaxed the perfect crystal's slab, 14 Å thick or more and in its smallest repeat, at the flat cut on this plane that the potential found weakest. Where the grains' planes differ, it's the mean of their two slabs. The work to those faces is the work of that cleaving less the boundary's energy.", "work_of_cleaving_the_perfect_crystal_J_m2": 6.1, "work_of_separation_to_those_faces_J_m2": 4.58}, "r²SCAN_form": {"about": "A bond joins unlike atoms within 2.79 Å, so any between like atoms go uncounted. An atom is disturbed if its nearest shells, of twelve or more atoms, lie, as a root mean square, over a tenth of the shortest bond from their places in either grain. A hole's radius is the distance from its middle to the nearest nucleus. Counts are for one boundary.", "excess_volume_A3_per_A2": 0.1, "repeat_in_coincidence_cells": 1, "repeat's_area_A2": 42.2, "the_boundary's_plane_is": "no mirror or glide plane", "disturbed_atoms_per_nm2": 49.7, "net_bonds_missing_per_nm2": 4.7, "bonds_cut_in_separation_per_nm2": 28.4, "shortest_distances_A": {"bicrystal": {"C–C": 1.54, "C–Ta": 2.06, "Ta–Ta": 2.6}, "bulk": {"C–C": 3.16, "C–Ta": 2.23, "Ta–Ta": 3.16}}, "roomiest_hole's_radius_A": {"bicrystal": 1.95, "bulk": 1.93}}, "r²SCAN_sites": {"about": "The 12 most disturbed of the boundary's unlike sites, and then the bulk's.", "columns": ["element", "height_over_the_boundary_A", "in_each_repeat", "bonds", "shortest_bond_A", "mean_bond_A", "voronoi_volume_A3", "bader_charge_e"], "rows": [["C", -0.07, 1, 6, 2.27, 2.32, 12.7, -1.78], ["C", 1.64, 1, 5, 2.26, 2.29, 10.4, -1.37], ["Ta", 1.74, 1, 6, 2.26, 2.29, 12.1, 1.75], ["Ta", -1.44, 1, 6, 2.21, 2.25, 11.7, 1.81], ["Ta", 0.15, 1, 6, 2.24, 2.26, 11.9, 1.81], ["C", -0.88, 1, 6, 2.14, 2.21, 10.6, -1.97], ["Ta", -1.76, 1, 5, 2.07, 2.21, 11.8, 1.55], ["Ta", -0.2, 1, 5, 2.06, 2.19, 11.6, 1.65], ["Ta", -2.99, 1, 5, 2.25, 2.27, 13.5, 1.59], ["C", 2.61, 1, 5, 2.25, 2.29, 10.5, -1.43], ["Ta", 3.23, 1, 7, 2.23, 2.25, 11.2, 1.87], ["C", 0.11, 1, 6, 2.22, 2.25, 11.2, -1.96], ["Ta", "bulk", null, 6, 2.23, 2.23, 11.1, 2.01], ["C", "bulk", null, 6, 2.23, 2.23, 11.1, -2.01]]}, "r²SCAN_other_forms": [{"repeat_in_coincidence_cells": 1, "boundary_energy_J_m2": 1.677, "excess_volume_A3_per_A2": 0.13}, {"repeat_in_coincidence_cells": 2, "boundary_energy_J_m2": 1.693, "excess_volume_A3_per_A2": 0.26}], "r²SCAN_structure": {"about": "The relaxed bicrystal, in Cartesian Å. One boundary lies at z = 14.56, and the other at about 0.", "cell": [[3.155, 0.0, 0.0], [0.0, 13.386, 0.0], [1.578, -3.797, 29.116]], "atoms": ["Ta 2.37 7.76 0.35", "C 2.37 5.49 0.39", "Ta 2.37 3.24 0.47", "C 2.37 0.98 0.56", "Ta 0.79 12.67 0.69", "C 2.37 11.40 1.37", "Ta 0.79 9.96 1.93", "Ta 0.79 5.53 1.95", "C 0.79 7.73 1.98", "C 0.79 3.42 2.02", "Ta 0.79 1.37 2.25", "Ta 2.37 12.24 3.48", "Ta 2.37 7.79 3.53", "C 2.37 5.60 3.58", "C 2.37 9.98 3.58", "Ta 2.37 3.41 3.65", "C 2.37 1.13 3.69", "C 0.79 12.28 5.09", "Ta 0.79 10.05 5.10", "C 0.79 7.81 5.13", "Ta 0.79 1.10 5.20", "Ta 0.79 5.59 5.20", "C 0.79 3.37 5.22", "C 2.37 10.04 6.68", "Ta 2.37 12.26 6.70", "Ta 2.37 7.80 6.75", "C 2.37 5.58 6.75", "Ta 2.37 3.36 6.78", "C 2.37 1.12 6.79", "C 0.79 12.27 8.26", "Ta 0.79 10.03 8.27", "C 0.79 7.81 8.30", "Ta 0.79 5.59 8.31", "Ta 0.79 1.12 8.35", "C 0.79 3.35 8.37", "C 2.37 10.02 9.83", "Ta 2.37 7.80 9.85", "Ta 2.37 -1.10 9.85", "C 2.37 5.58 9.92", "Ta 2.37 3.34 9.95", "C 2.37 1.11 9.96", "C 0.79 -1.13 11.36", "Ta 0.79 9.98 11.40", "C 0.79 7.79 11.47", "C 0.79 3.41 11.47", "Ta 0.79 5.60 11.52", "Ta 0.79 1.14 11.57", "Ta 2.37 -1.37 12.80", "C 2.37 9.96 13.03", "C 2.37 5.65 13.07", "Ta 2.37 7.85 13.10", "Ta 2.37 3.43 13.12", "C 0.79 1.99 13.68", "Ta 2.37 0.72 14.36", "C 0.79 -0.98 14.49", "Ta 3.94 10.14 14.58", "C 3.94 7.89 14.66", "Ta 3.94 5.63 14.70", "C 2.37 4.15 15.29", "Ta 3.94 2.72 15.84", "C 2.37 10.25 16.20", "Ta 2.37 7.84 16.30", "C 2.37 1.20 16.36", "Ta 3.94 -0.35 16.74", "C 3.94 6.33 16.86", "C 2.37 -1.94 17.17", "Ta 2.37 4.89 17.38", "Ta 3.94 9.96 17.79", "C 3.94 3.37 17.91", "Ta 2.37 1.80 18.39", "C 2.37 8.53 18.46", "C 3.94 0.31 18.89", "Ta 3.94 7.07 18.96", "Ta 2.37 -1.16 19.44", "C 2.37 5.56 19.46", "C 3.94 10.74 19.93", "Ta 3.94 4.08 20.02", "C 2.37 2.56 20.50", "Ta 2.37 9.29 20.55", "Ta 3.94 1.07 21.01", "C 3.94 7.79 21.05", "C 2.37 -0.43 21.51", "Ta 2.37 6.27 21.57", "C 3.94 4.79 22.08", "Ta 3.94 -1.90 22.08", "Ta 2.37 3.32 22.60", "C 2.37 10.02 22.65", "C 3.94 1.80 23.11", "Ta 3.94 8.52 23.16", "Ta 2.37 0.30 23.62", "C 2.37 7.03 23.67", "Ta 3.94 5.51 24.15", "C 3.94 -1.15 24.23", "C 2.37 4.02 24.71", "Ta 2.37 -2.63 24.72", "Ta 3.94 2.52 25.21", "C 3.94 9.28 25.28", "C 2.37 1.06 25.71", "Ta 2.37 7.79 25.77", "C 3.94 6.22 26.25", "Ta 3.94 -0.37 26.38", "Ta 2.37 4.70 26.79", "C 2.37 -1.86 27.00", "C 3.94 3.25 27.30", "Ta 3.94 -3.44 27.42", "C 2.37 8.39 27.80", "Ta 2.37 1.75 27.87", "C 2.37 -0.66 27.97", "Ta 3.94 6.87 28.33", "C 2.37 5.44 28.88"]}, "notes_on_the_results": {"doubts": ["On the final mesh the cleaved cell has a force of 0.2 eV/Å left."]}, "run_times": ["search for the boundary's low forms, on the learned potential NEP89 (in LAMMPS) and the learned potential PET-MAD, 4 runs: 1,139 to 1,395 s each on 16 vCPUs (AMD EPYC, Intel Xeon).", "r²SCAN relaxation of the bulk, in our DFT code (2 atoms): 16 s on 16 vCPUs (AMD EPYC).", "r²SCAN relaxation of one form of the boundary, with single points of it and of the perfect crystal, in our DFT code, 3 runs (96 to 110 atoms): 1,134 to 2,014 s each on 16 vCPUs (AMD EPYC, Intel Xeon).", "r²SCAN relaxation of one form of the boundary, with single points of it and of the perfect crystal, in our DFT code (216 atoms): 3,285 s on 32 vCPUs (Intel Xeon).", "r²SCAN single points of the bicrystal and the perfect crystal, in our DFT code, 3 runs (96 to 216 atoms): 112 to 259 s each on one H100.", "search for the weakest cut, on the learned potential PET-MAD, 2 runs (110 to 220 atoms): 76 to 391 s each on 16 vCPUs (AMD EPYC, Intel Xeon).", "r²SCAN relaxation and single point of the cleaved cell, in our DFT code, 5 runs (54 to 220 atoms): 60 to 283 s each on one H100.", "search for the weakest cut, by annealing on broken bonds and then on the learned potential PET-MAD, 2 runs (110 to 220 atoms): 167 to 236 s each on 16 vCPUs (Intel Xeon).", "r²SCAN single point of the bicrystal, on the k-points of its wider cleaved cell, in our DFT code (110 atoms): 142 s on one H100.", "PBEsol relaxation of the bulk, in our DFT code (2 atoms): 16 s on 16 vCPUs (AMD EPYC).", "PBEsol single points of the bicrystal and the perfect crystal, in our DFT code (110 atoms): 96 s on one H100.", "PBEsol single point of the cleaved cell, in our DFT code (220 atoms): 88 s on one H100.", "PBEsol single point of the bicrystal, on the k-points of its wider cleaved cell, in our DFT code (110 atoms): 80 s on one H100.", "RPBE relaxation of the bulk, in our DFT code (2 atoms): 18 s on 16 vCPUs (AMD EPYC).", "RPBE single points of the bicrystal and the perfect crystal, in our DFT code (110 atoms): 81 s on one H100.", "RPBE single point of the cleaved cell, in our DFT code (220 atoms): 97 s on one H100.", "RPBE single point of the bicrystal, on the k-points of its wider cleaved cell, in our DFT code (110 atoms): 68 s on one H100.", "search for the perfect crystal's weakest flat cut, on the learned potential PET-MAD (18 atoms): 49 s on 8 vCPUs (AMD EPYC).", "r²SCAN relaxation and single point of the cleaved cell, in our DFT code (18 atoms): 293 s on 8 vCPUs (Intel Xeon)."]}